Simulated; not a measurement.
{"material": "Imm2 SrSi₆N₈(100) on Pmn2₁ AgCd₂GaS₄(100)", "family": "junctions of semiconductors and insulators", "design": {"substrate": "AgCd2GaS4", "film": "SrSi6N8", "fit": 1}, "method": "One abrupt interface between two stoichiometric slabs in vacuum, at 0 K, with the film strained to the substrate. Indices are on the axes of each space group's standard setting. Each crystal was relaxed beforehand in r²SCAN+rVV10 in VASP. The learned potential PET-MAD ranked its faces and endings, and with D3 chose the arrangement, and but for magnetic metals and some other magnets set the film's thinning and inner displacements and each slab's far face, which DFT holds as they are. r²SCAN+rVV10 in our DFT code (PAW, 480 eV, dipole correction) relaxed up to 6 Å on each side of the interface, and the same atoms of each slab alone, for up to three pairs of endings. The values are those of the pair with the highest work of separation less the cost of its two cuts, which is the potential's less what the bare slabs gain in DFT. Band edges are those of the unstrained bulk crystals in HSE06, plus any spin–orbit shift from r²SCAN in VASP, lined up by the atoms' potentials in each slab's middle, and followed to the interface along any field there.", "check_against_measurements": {"summary": "The valence offsets were compared with published measurements on 103 pairs, whatever face was measured, and the conduction offsets on 40, many of them derived from measured gaps. They were 0.91 and 0.93 eV off (root mean square). Half of the valence offsets were within 0.38 eV, but 19 missed by over 1 eV, and the worst by 3.9 eV. Sorted afterwards, those with a face that is said to be made neutral by a partly filled plane, or with a warning of a field, did no better than predicting no change, and those with a gap of over 6 eV were about 1.2 eV off. The work and the dipole are unchecked. About a fifth of the library was added after this comparison: most of its magnets, ordered alloys and semimetals, every crystal of over 24 atoms, and those with Pr, Nd or a noble gas.", "properties": {"valence offset": {"bar": "missed, with a mean error in a change of 0.92 eV, against a bar of 0.35 and 1.76 for predicting no change", "least_change_taken_as_resolved": "0.95 eV"}, "conduction offset": {"bar": "missed, with a mean error in a change of 0.70 eV, against a bar of 0.35 and 1.42 for predicting no change", "least_change_taken_as_resolved": "0.95 eV"}}}, "known_limit": "Our DFT code often warns that a k-mesh, which is shifted off Γ, lacks the crystal's symmetry. For 107 bulk crystals with that warning, the HSE06 gaps were within 0.1 eV of VASP's. Its effect on the slabs is untested.", "warnings": ["Nothing tests how far the two crystals would react in time, or whether this interface could be grown. Other faces, endings or oxygen contents can give very different values."], "caution": "Some of these results are doubtful; see the notes after them.", "substrate": {"formula": "AgCd2GaS4", "space_group": "Pmn2_1", "lattice_lengths_A": [8.135, 6.902, 6.609], "face": "(100)", "cells_in_the_ending": 1, "outer_planes_before_relaxing": "AgGaS₂, Cd₂S₂ at 2.0 Å", "on_the_relaxed_bare_face": "each element's outermost atom lies at a depth of 0.0 Å for S, 0.7 Å for Ag, 0.7 Å for Ga and 2.1 Å for Cd", "hse06_gap_eV": 2.23, "r2scan_rvv10_gap_without_spin_orbit_coupling_eV": 1.56, "spin_orbit_coupling_included": true, "bare_ionisation_energy_eV": 6.6, "bare_electron_affinity_eV": 4.38}, "film": {"formula": "SrSi6N8", "space_group": "Imm2", "lattice_lengths_A": [7.863, 9.268, 4.807], "face": "(100)", "cells_in_the_ending": 1, "outer_planes_before_relaxing": "N, Si₂N₂ at 0.8 Å, SrSi₂N₂ at 2.3 Å (the cut goes through a plane of Si₂N₃, and leaves it partly filled, with N)", "on_the_relaxed_bare_face": "each element's outermost atom lies at a depth of 0.0 Å for N, 0.8 Å for Si and 2.5 Å for Sr", "note": "The lattice lengths are the unstrained crystal's, and the bare levels the strained film's.", "hse06_gap_eV": 4.44, "r2scan_rvv10_gap_without_spin_orbit_coupling_eV": 3.67, "spin_orbit_coupling_included": true, "bare_ionisation_energy_eV": 7.55, "bare_electron_affinity_eV": 3.11}, "fit": "2 cells of SrSi₆N₈(100) on 2 of AgCd₂GaS₄(100), with [001] along [01-1], in 91.2 Å² and 246 atoms; the film is strained by +4.1% and −1.6% in the plane and −0.6% along its normal", "values": {"valence_offset_eV": -0.79, "conduction_offset_eV": 1.43, "work_of_separation_J_per_m2": 1.76, "shortest_distance_across_A": 1.89, "interface_dipole_eV": 0.16, "alignment": "straddling (type I), with the lower conduction edge in AgCd₂GaS₄ and the higher valence edge in AgCd₂GaS₄"}, "standard_errors": {"work_of_separation_J_per_m2": 0.01, "valence_offset_eV": 0.11, "conduction_offset_eV": 0.11, "interface_dipole_eV": 0.13, "shortest_distance_across_A": 0.13}, "definitions": {"valence_offset_eV": "The film's valence edge less the substrate's.", "conduction_offset_eV": "The film's conduction edge less the substrate's.", "work_of_separation_J_per_m2": "The energy to part the interface into two relaxed slabs, with the film still strained.", "shortest_distance_across_A": "The shortest distance between an atom of the substrate and one of the film.", "interface_dipole_eV": "How far joining raises the film's levels against the substrate's, from where a common vacuum level puts them.", "standard_errors": "Rough allowances for tied endings, a field in a slab, charge in r²SCAN's bands or a semimetal's gap on the k-mesh. They aren't statistical, and leave out the method's own error."}, "search": ["the learned potential PET-MAD, with D3's dispersion, relaxed 64 placings of 2 pairs of endings, and has a work of separation of 1.82 J/m² for this one", "AgCd₂GaS₄ ends, before relaxing and in one cell of its face, in AgGaS₂, Cd₂S₂ at 2.0 Å", "SrSi₆N₈ ends, before relaxing and in one cell of its face, in N, Si₂N₂ at 0.8 Å, SrSi₂N₂ at 2.3 Å (the cut goes through a plane of Si₂N₃, and leaves it partly filled, with N)"], "other_endings": ["in the same DFT with AgCd₂GaS₄ ending in Cd₂S₂, AgGaS₂ at 2.2 Å, which ranks 0.02 J/m² behind: valence offset −0.57 eV, conduction offset +1.65 eV, dipole +0.42 eV and work of separation 1.74 J/m², with a bare ionisation energy of 6.57 eV for AgCd₂GaS₄ and Si–S nearest across (its joined cell's furthest atom, of S, moved 1.62 Å; less sure, for a rearranged joined cell and the start of a reaction or of mixing)", "another pair of endings ties with the first, in this ranking or in the potential's alone, so its values could have come first"], "bonding": "shortest distance across 1.89 Å (N–Ga, the film's atom first); contacts within 1.17 times their covalent radii and 0.7 Å of both atoms' shortest: N–Ga 4.4 per nm² at 1.89–1.98 Å, Si–S 4.4 per nm² at 2.10–2.17 Å, N–Ag 2.2 per nm² at 2.18–2.45 Å", "structure": {"cell_A": [[6.609, 6.902, 0.0], [-6.609, 6.902, 0.0], [0.0, 0.0, 57.6]], "symbols": "S Cd Cd S Ag Ga S S S Cd Cd S Ag Ga S S S Cd Cd S Ag Ga S S S Cd Cd S Ag Ga S S S Cd Cd S Ag Ga S S S Cd Cd S Ag Ga S S S Cd Cd S Ag Ga S S S Cd Cd S Ag Ga S S S Cd Cd S Ag Ga S S S Cd Cd S Ag Ga S S S Cd Cd S Ag Ga S S S Cd Cd S Ag Ga S S N Si Si N N Sr Si Si N N N N Si Si N N Si Si N N Sr Si Si N N N N Si Si N N Si Si N N Sr Si Si N N N N Si Si N N Si Si N N Sr Si Si N N N N Si Si N N Si Si N N Sr Si Si N N N N Si Si N N Si Si N N Sr Si Si N N N N Si Si N N Si Si N N Sr Si Si N N N N Si Si N N Si Si N N Sr Si Si N N N N Si Si N N Si Si N N Sr Si Si N N N N Si Si N N Si Si N N Sr Si Si N N N N Si Si N", "substrate_atoms": 96, "positions_from_the_learned_potential_A": [[2.68, 4.9, 7.01], [-3.07, 9.73, 7.94], [0.46, 4.5, 7.86], [-0.67, 9.18, 7.57], [3.23, 5.63, 9.35], [0.04, 1.25, 9.45], [-0.77, 12.91, 9.46], [-4.27, 8.11, 9.45], [-0.72, 9.16, 11.36], [0.03, 4.69, 11.47], [-3.26, 9.12, 11.52], [2.58, 4.65, 11.62], [0.01, 1.11, 13.52], [3.32, 5.69, 13.52], [-4.07, 7.83, 13.52], [-1.02, 12.58, 13.52], [2.57, 4.67, 15.42], [-3.27, 9.15, 15.54], [0.03, 4.66, 15.58], [-0.74, 9.14, 15.7], [3.31, 5.79, 17.59], [0.01, 1.21, 17.59], [-0.76, 12.88, 17.59], [-4.32, 8.13, 17.59], [-0.74, 9.14, 19.49], [0.03, 4.66, 19.6], [-3.27, 9.15, 19.65], [2.57, 4.67, 19.76], [0.01, 1.11, 21.66], [3.32, 5.69, 21.66], [-4.07, 7.83, 21.66], [-1.02, 12.58, 21.66], [2.57, 4.67, 23.56], [-3.27, 9.15, 23.67], [0.03, 4.66, 23.72], [-0.74, 9.14, 23.83], [3.41, 6.0, 25.55], [-0.05, 1.18, 25.72], [-0.69, 12.81, 25.79], [-4.37, 8.02, 25.61], [-0.87, 9.24, 27.47], [0.33, 4.61, 27.77], [-3.44, 9.05, 27.6], [2.85, 4.75, 27.85], [-1.48, 2.69, 30.22], [3.74, 4.14, 29.84], [1.85, 1.99, 29.76], [5.28, 5.83, 29.82], [-3.92, 4.9, 7.01], [3.54, 9.73, 7.94], [0.46, 11.41, 7.86], [-0.67, 2.27, 7.57], [-3.38, 5.63, 9.35], [0.04, 8.15, 9.45], [-0.77, 6.01, 9.46], [2.34, 8.11, 9.45], [-0.72, 2.26, 11.36], [0.03, 11.6, 11.47], [3.35, 9.12, 11.52], [-4.03, 4.65, 11.62], [0.01, 8.01, 13.52], [-3.29, 5.69, 13.52], [2.54, 7.83, 13.52], [-1.02, 5.68, 13.52], [-4.04, 4.67, 15.42], [3.33, 9.15, 15.54], [0.03, 11.56, 15.58], [-0.74, 2.24, 15.7], [-3.3, 5.79, 17.59], [0.01, 8.12, 17.59], [-0.76, 5.97, 17.59], [2.29, 8.13, 17.59], [-0.74, 2.24, 19.49], [0.03, 11.56, 19.6], [3.33, 9.15, 19.65], [-4.04, 4.67, 19.76], [0.01, 8.01, 21.66], [-3.29, 5.69, 21.66], [2.54, 7.83, 21.66], [-1.02, 5.68, 21.66], [-4.04, 4.67, 23.56], [3.33, 9.15, 23.67], [0.03, 11.56, 23.72], [-0.74, 2.24, 23.83], [-3.13, 5.78, 25.65], [0.03, 8.12, 25.71], [-0.62, 5.94, 25.83], [2.3, 8.25, 25.83], [-0.79, 2.33, 27.5], [0.11, 11.59, 27.93], [3.28, 9.45, 27.82], [-4.0, 5.02, 28.02], [-0.05, 8.4, 29.52], [-3.83, 5.63, 30.21], [3.04, 8.24, 30.12], [-0.08, 4.68, 30.29], [-2.55, 7.16, 50.59], [0.27, 11.97, 49.81], [2.11, 10.1, 49.82], [-5.9, 6.64, 49.8], [-2.96, 3.74, 49.82], [4.41, 7.36, 48.1], [-2.99, 4.8, 48.5], [-4.8, 6.65, 48.5], [-1.47, 5.65, 48.43], [-4.0, 8.2, 48.41], [-3.03, 3.87, 46.97], [-5.7, 6.6, 46.97], [2.15, 9.8, 46.82], [0.03, 11.99, 46.81], [-0.73, 2.12, 46.8], [-2.43, 7.23, 46.18], [-1.62, 3.4, 46.1], [0.49, 1.15, 46.09], [-0.69, 4.88, 45.94], [1.91, 2.13, 45.92], [-3.93, 5.69, 44.49], [5.24, 6.57, 44.5], [3.58, 8.37, 44.5], [0.14, 0.53, 44.5], [-2.21, 2.99, 44.5], [1.93, 2.12, 43.08], [-0.71, 4.88, 43.07], [0.48, 1.17, 42.9], [-1.6, 3.38, 42.9], [-2.41, 7.27, 42.87], [-0.75, 2.09, 42.21], [0.05, 12.01, 42.19], [2.13, 9.8, 42.19], [-5.67, 6.61, 42.02], [-3.03, 3.84, 42.01], [4.33, 7.41, 40.58], [-3.02, 4.84, 40.59], [-4.68, 6.64, 40.59], [-1.52, 5.7, 40.59], [-3.86, 8.17, 40.59], [-3.03, 3.84, 39.17], [-5.67, 6.61, 39.16], [2.13, 9.8, 38.99], [0.06, 12.01, 38.99], [-0.75, 2.09, 38.97], [-2.4, 7.27, 38.3], [-1.6, 3.38, 38.28], [0.48, 1.17, 38.28], [-0.71, 4.88, 38.11], [1.93, 2.12, 38.1], [-3.93, 5.69, 36.67], [5.24, 6.57, 36.68], [3.58, 8.37, 36.68], [0.14, 0.53, 36.68], [-2.21, 2.99, 36.68], [1.9, 2.13, 35.24], [-0.71, 4.9, 35.27], [0.46, 1.17, 35.08], [-1.61, 3.4, 35.1], [-2.44, 7.29, 35.03], [-0.76, 2.12, 34.36], [-0.0, 12.02, 34.33], [2.12, 9.82, 34.37], [-5.76, 6.64, 34.16], [-3.03, 3.84, 34.23], [4.2, 7.36, 33.01], [-3.0, 4.91, 32.87], [-4.65, 6.6, 32.82], [-1.43, 5.63, 32.85], [-3.93, 8.2, 32.75], [-3.26, 4.14, 31.37], [-5.34, 6.25, 31.31], [2.13, 9.86, 31.22], [0.13, 11.91, 31.19], [-2.49, 6.97, 30.6], [0.76, 10.61, 50.59], [-3.03, 8.52, 49.81], [-1.2, 6.64, 49.82], [-2.6, 10.09, 49.8], [0.34, 7.19, 49.82], [1.1, 3.91, 48.1], [0.31, 8.25, 48.5], [-1.49, 10.1, 48.5], [1.83, 9.1, 48.43], [-0.69, 11.65, 48.41], [0.27, 7.32, 46.97], [-2.39, 10.05, 46.97], [-1.16, 6.34, 46.82], [-3.28, 8.54, 46.81], [2.57, 5.57, 46.8], [0.87, 10.69, 46.18], [1.69, 6.85, 46.1], [3.79, 4.6, 46.09], [2.62, 8.33, 45.94], [5.22, 5.58, 45.92], [-0.62, 9.14, 44.49], [1.94, 3.12, 44.5], [0.28, 4.91, 44.5], [3.44, 3.98, 44.5], [1.1, 6.44, 44.5], [5.23, 5.57, 43.08], [2.59, 8.34, 43.07], [3.79, 4.62, 42.9], [1.71, 6.83, 42.9], [0.9, 10.72, 42.87], [2.55, 5.54, 42.21], [-3.25, 8.55, 42.19], [-1.17, 6.35, 42.19], [-2.36, 10.06, 42.02], [0.28, 7.3, 42.01], [1.03, 3.96, 40.58], [0.28, 8.29, 40.59], [-1.37, 10.09, 40.59], [1.79, 9.16, 40.59], [-0.56, 11.62, 40.59], [0.28, 7.3, 39.17], [-2.36, 10.06, 39.16], [-1.17, 6.34, 38.99], [-3.25, 8.56, 38.99], [2.55, 5.54, 38.97], [0.9, 10.72, 38.3], [1.7, 6.83, 38.28], [3.79, 4.62, 38.28], [2.6, 8.33, 38.11], [5.24, 5.57, 38.1], [-0.62, 9.14, 36.67], [1.94, 3.12, 36.68], [0.28, 4.91, 36.68], [3.44, 3.98, 36.68], [1.1, 6.44, 36.68], [5.2, 5.59, 35.24], [2.59, 8.35, 35.25], [3.76, 4.63, 35.08], [1.67, 6.87, 35.09], [0.86, 10.75, 35.01], [2.53, 5.59, 34.36], [-3.28, 8.58, 34.34], [-1.16, 6.38, 34.39], [-2.45, 10.1, 34.15], [0.25, 7.38, 34.25], [1.0, 3.86, 33.02], [0.26, 8.38, 32.78], [-1.42, 10.11, 32.71], [1.83, 9.15, 32.8], [-0.68, 11.69, 32.73], [0.18, 7.42, 31.43], [-2.4, 9.93, 31.28], [-1.05, 6.32, 31.29], [-3.26, 8.42, 31.14], [0.74, 10.5, 30.52]], "relaxed_positions_A": [[2.68, 4.9, 7.01], [-3.07, 9.73, 7.94], [0.46, 4.5, 7.86], [-0.67, 9.18, 7.57], [3.23, 5.63, 9.35], [0.04, 1.25, 9.45], [-0.77, 12.91, 9.46], [-4.27, 8.11, 9.45], [-0.72, 9.16, 11.36], [0.03, 4.69, 11.47], [-3.26, 9.12, 11.52], [2.58, 4.65, 11.62], [0.01, 1.11, 13.52], [3.32, 5.69, 13.52], [-4.07, 7.83, 13.52], [-1.02, 12.58, 13.52], [2.57, 4.67, 15.42], [-3.27, 9.15, 15.54], [0.03, 4.66, 15.58], [-0.74, 9.14, 15.7], [3.31, 5.79, 17.59], [0.01, 1.21, 17.59], [-0.76, 12.88, 17.59], [-4.32, 8.13, 17.59], [-0.74, 9.14, 19.49], [0.03, 4.66, 19.6], [-3.27, 9.15, 19.65], [2.57, 4.67, 19.76], [0.01, 1.11, 21.66], [3.32, 5.69, 21.66], [-4.07, 7.83, 21.66], [-1.02, 12.58, 21.66], [2.57, 4.67, 23.56], [-3.27, 9.15, 23.67], [0.03, 4.66, 23.72], [-0.74, 9.14, 23.83], [3.4, 5.98, 25.59], [-0.05, 1.19, 25.72], [-0.7, 12.82, 25.78], [-4.37, 8.01, 25.6], [-0.87, 9.22, 27.49], [0.3, 4.64, 27.79], [-3.43, 9.02, 27.62], [2.83, 4.72, 27.83], [-1.38, 2.54, 30.22], [3.72, 4.16, 29.84], [1.84, 1.98, 29.76], [5.28, 5.83, 29.83], [-3.92, 4.9, 7.01], [3.54, 9.73, 7.94], [0.46, 11.41, 7.86], [-0.67, 2.27, 7.57], [-3.38, 5.63, 9.35], [0.04, 8.15, 9.45], [-0.77, 6.01, 9.46], [2.34, 8.11, 9.45], [-0.72, 2.26, 11.36], [0.03, 11.6, 11.47], [3.35, 9.12, 11.52], [-4.03, 4.65, 11.62], [0.01, 8.01, 13.52], [-3.29, 5.69, 13.52], [2.54, 7.83, 13.52], [-1.02, 5.68, 13.52], [-4.04, 4.67, 15.42], [3.33, 9.15, 15.54], [0.03, 11.56, 15.58], [-0.74, 2.24, 15.7], [-3.3, 5.79, 17.59], [0.01, 8.12, 17.59], [-0.76, 5.97, 17.59], [2.29, 8.13, 17.59], [-0.74, 2.24, 19.49], [0.03, 11.56, 19.6], [3.33, 9.15, 19.65], [-4.04, 4.67, 19.76], [0.01, 8.01, 21.66], [-3.29, 5.69, 21.66], [2.54, 7.83, 21.66], [-1.02, 5.68, 21.66], [-4.04, 4.67, 23.56], [3.33, 9.15, 23.67], [0.03, 11.56, 23.72], [-0.74, 2.24, 23.83], [-3.13, 5.77, 25.68], [0.04, 8.13, 25.71], [-0.62, 5.95, 25.82], [2.3, 8.26, 25.83], [-0.8, 2.34, 27.49], [0.09, 11.59, 27.93], [3.27, 9.45, 27.85], [-4.02, 5.01, 28.03], [0.03, 8.38, 29.5], [-3.82, 5.64, 30.22], [3.04, 8.24, 30.14], [-0.12, 4.64, 30.3], [-2.55, 7.16, 50.61], [0.27, 11.97, 49.82], [2.11, 10.1, 49.84], [-5.9, 6.64, 49.81], [-2.96, 3.74, 49.83], [4.41, 7.36, 48.12], [-2.99, 4.8, 48.51], [-4.8, 6.65, 48.52], [-1.47, 5.65, 48.45], [-4.0, 8.2, 48.42], [-3.03, 3.87, 46.99], [-5.7, 6.6, 46.98], [2.15, 9.8, 46.84], [0.03, 12.0, 46.83], [-0.73, 2.12, 46.82], [-2.43, 7.24, 46.19], [-1.62, 3.4, 46.11], [0.49, 1.15, 46.11], [-0.69, 4.88, 45.96], [1.91, 2.13, 45.94], [-3.93, 5.69, 44.51], [5.24, 6.57, 44.51], [3.58, 8.37, 44.51], [0.14, 0.53, 44.52], [-2.21, 2.99, 44.51], [1.93, 2.12, 43.09], [-0.71, 4.89, 43.08], [0.48, 1.17, 42.91], [-1.6, 3.38, 42.91], [-2.41, 7.27, 42.89], [-0.75, 2.09, 42.23], [0.05, 12.01, 42.21], [2.13, 9.8, 42.21], [-5.66, 6.61, 42.04], [-3.02, 3.85, 42.03], [4.33, 7.42, 40.6], [-3.02, 4.84, 40.61], [-4.68, 6.64, 40.6], [-1.52, 5.71, 40.61], [-3.86, 8.17, 40.6], [-3.03, 3.85, 39.18], [-5.67, 6.61, 39.17], [2.13, 9.8, 39.0], [0.06, 12.01, 39.0], [-0.75, 2.09, 38.98], [-2.4, 7.27, 38.32], [-1.6, 3.38, 38.3], [0.48, 1.17, 38.3], [-0.71, 4.88, 38.13], [1.93, 2.12, 38.12], [-3.93, 5.69, 36.69], [5.24, 6.57, 36.7], [3.58, 8.37, 36.69], [0.14, 0.53, 36.7], [-2.21, 2.99, 36.69], [1.9, 2.14, 35.26], [-0.71, 4.9, 35.29], [0.46, 1.17, 35.08], [-1.61, 3.41, 35.1], [-2.43, 7.29, 35.06], [-0.76, 2.12, 34.37], [-0.0, 12.03, 34.34], [2.12, 9.83, 34.39], [-5.76, 6.64, 34.17], [-3.04, 3.85, 34.25], [4.22, 7.36, 33.01], [-3.01, 4.92, 32.88], [-4.63, 6.6, 32.84], [-1.43, 5.63, 32.87], [-3.93, 8.2, 32.77], [-3.27, 4.15, 31.39], [-5.35, 6.25, 31.32], [2.13, 9.87, 31.24], [0.13, 11.91, 31.2], [-2.5, 6.98, 30.62], [0.76, 10.62, 50.61], [-3.03, 8.52, 49.82], [-1.2, 6.65, 49.84], [-2.6, 10.1, 49.81], [0.34, 7.19, 49.83], [1.11, 3.91, 48.12], [0.31, 8.25, 48.51], [-1.49, 10.1, 48.52], [1.84, 9.1, 48.45], [-0.69, 11.65, 48.42], [0.27, 7.33, 46.99], [-2.39, 10.05, 46.98], [-1.16, 6.35, 46.84], [-3.27, 8.55, 46.83], [2.57, 5.57, 46.82], [0.87, 10.69, 46.19], [1.69, 6.85, 46.11], [3.79, 4.6, 46.11], [2.62, 8.33, 45.96], [5.22, 5.58, 45.94], [-0.62, 9.14, 44.51], [1.94, 3.12, 44.51], [0.28, 4.92, 44.51], [3.44, 3.98, 44.52], [1.1, 6.45, 44.51], [5.23, 5.57, 43.09], [2.59, 8.34, 43.08], [3.79, 4.62, 42.91], [1.71, 6.83, 42.91], [0.9, 10.72, 42.89], [2.55, 5.54, 42.23], [-3.25, 8.56, 42.21], [-1.17, 6.35, 42.21], [-2.36, 10.06, 42.04], [0.28, 7.3, 42.03], [1.03, 3.96, 40.6], [0.28, 8.29, 40.61], [-1.37, 10.09, 40.6], [1.79, 9.16, 40.61], [-0.56, 11.62, 40.6], [0.28, 7.3, 39.18], [-2.36, 10.06, 39.17], [-1.17, 6.35, 39.0], [-3.25, 8.56, 39.0], [2.55, 5.54, 38.98], [0.9, 10.72, 38.32], [1.71, 6.83, 38.3], [3.79, 4.62, 38.3], [2.6, 8.34, 38.13], [5.24, 5.57, 38.12], [-0.62, 9.14, 36.69], [1.94, 3.12, 36.7], [0.28, 4.92, 36.69], [3.44, 3.98, 36.7], [1.1, 6.45, 36.69], [5.19, 5.6, 35.26], [2.59, 8.35, 35.27], [3.75, 4.63, 35.08], [1.67, 6.88, 35.09], [0.86, 10.75, 35.04], [2.53, 5.59, 34.37], [-3.27, 8.58, 34.35], [-1.16, 6.38, 34.41], [-2.43, 10.1, 34.17], [0.24, 7.39, 34.27], [0.98, 3.87, 33.02], [0.26, 8.37, 32.78], [-1.42, 10.11, 32.72], [1.82, 9.15, 32.82], [-0.69, 11.7, 32.75], [0.19, 7.4, 31.44], [-2.43, 9.94, 31.29], [-1.05, 6.32, 31.29], [-3.27, 8.43, 31.15], [0.72, 10.49, 30.56]], "largest_force_eV_per_A": 0.056}, "notes_on_the_results": {"warnings": ["SrSi₆N₈'s bare levels, and so the dipole, are those of its partly filled plane, and may be far from a real surface's. So may the line-up, where the crystals hardly bond.", "The joined cell has rearranged, moving an atom of Ag in AgCd₂GaS₄ by 2.0 Å, and another search could end elsewhere.", "The crystals have begun to react or mix, and the values include that. These atoms have lost at least half of their shortest bonds to their own crystal, and are bonded to the other: 1 Ga of AgCd₂GaS₄ (from S to N)."]}, "run_times": ["structure search with the learned potential PET-MAD and D3 (246 atoms): 824 s on 16 vCPUs (Intel Xeon).", "r²SCAN+rVV10 potentials and edges of a bulk crystal in our DFT code, 2 runs (15 to 16 atoms): 10 to 15 s each on 16 vCPUs (AMD EPYC, Intel Xeon).", "HSE06 band edges of a bulk crystal in our DFT code, 2 runs (15 to 16 atoms): 12 to 14 s each on 16 vCPUs (AMD EPYC).", "r²SCAN+rVV10 relaxation of a slab in our DFT code, 5 runs (96 to 246 atoms): 73 to 1,225 s each on 16 vCPUs (AMD EPYC, Intel Xeon).", "r²SCAN+rVV10 single point of a slab in our DFT code, 5 runs (96 to 246 atoms): 30 to 344 s each on 16 vCPUs (Intel Xeon)."]}